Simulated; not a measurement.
{"formula": "Zn4B6O12Te", "space_group": "I-43m", "property": "dielectric response", "method": {"name": "r²SCAN perturbation theory, at 0 K", "program": "dft", "known_error": "In our tests against measurements, in r²SCAN, electronic permittivities of main-group and closed-shell compounds were typically 4% too high (65 crystals), and static ones under 20 were 4% off (85, mostly measured at room temperature)."}, "notes": ["The indices and the reflectance, at normal incidence, hold well below the gap and above the vibrations, and the polarisability is by Clausius and Mossotti's relation.", "Tensors have x along a and y in the plane of a and b, and a Born tensor is that of the atom at its site's listed position, with a row for each direction of the field.", "The listed frequencies are harmonic, at Γ and transverse, with each degenerate set given once. Stability away from Γ wasn't calculated.", "The static permittivity is for a cell that keeps its shape, so it leaves out any part from a piezoelectric strain.", "The values leave out spin–orbit coupling.", "The remaining notes are on the crystal's structure and ground state.", "The gap in r²SCAN is typically 20 to 30% too narrow, by our tests.", "With spin–orbit coupling a gap in r²SCAN is usually too narrow, so it needn't be nearer the real one than the gap without."], "values": {"static_permittivity": 8.13, "electronic_permittivity": 3.5, "ionic_permittivity": 4.62, "refractive_index": 1.87, "principal_refractive_indices": [1.872, 1.872, 1.872], "birefringence": 0.0, "reflectance_below_the_gap": 0.092, "electronic_polarisability_Å3_per_formula_unit": 25.3, "static_permittivity_tensor": [[8.13, 0, 0], [0, 8.13, 0], [0, 0, 8.13]], "electronic_permittivity_tensor": [[3.5, 0, 0], [0, 3.5, 0], [0, 0, 3.5]], "born_charges_e": [{"site": "Zn", "mean": 2.11, "tensor": [[2.11, 0.12, 0.12], [0.12, 2.11, 0.12], [0.12, 0.12, 2.11]]}, {"site": "B", "mean": 2.66, "tensor": [[2.6, 0, 0], [0, 2.69, -0.18], [0, 0.18, 2.69]]}, {"site": "O", "mean": -1.97, "tensor": [[-1.97, 0.7, -0.08], [0.7, -1.97, -0.08], [0.05, 0.05, -1.97]]}, {"site": "Te", "mean": -0.76}], "infrared_active_frequencies_cm-1": [100, 181, 222, 279, 446, 610, 695, 858, 986, 1024], "permittivity_that_each_adds": [0.02, 2.16, 0.02, 0.32, 0.02, 0.15, 0.4, 1.3, 0.02, 0.22], "other_optical_frequencies_cm-1": [146, 188, 194, 293, 376, 402, 417, 448, 662, 676, 688, 777, 806, 835, 878, 1064, 1068], "highest_polar_longitudinal_frequency_cm-1": 1118}, "structure": {"cell": {"a": 7.751}, "sites": [["Zn", "8c", 0.1872, 0.1872, 0.1872], ["B", "12d", 0.25, 0.5, 0], ["O", "24g", 0.145, 0.145, 0.4334], ["Te", "2a", 0, 0, 0]], "relaxed_in": "r²SCAN", "starting_structure": "a guess, made by putting other elements into another crystal's structure, and relaxing or resizing it with learned potentials"}, "ground_state": {"method": "r²SCAN", "program": "dft", "energy_above_hull_meV_per_atom": 1, "magnetic_order": "none"}, "notes_on_the_results": {"notes": ["Of the 4.62 that the ions add to the mean permittivity, 2.16 comes from the vibration at 181 cm⁻¹ (kinetic energy 68% O and 26% Zn), 1.30 from that at 858 cm⁻¹ (52% O and 48% B) and 0.40 from that at 695 cm⁻¹ (70% O and 29% B). The polar vibrations' mean frequency, weighted by what each adds and taken over inverse squares, is 250 cm⁻¹.", "The lowest optical vibration's kinetic energy is 48% Zn and 40% Te, and the highest one's 60% O and 40% B."]}, "run_times": {"this_property": ["r²SCAN DFPT Γ-point phonons, permittivity and Born charges with their ground state (23 atoms, 4×4×4 k-mesh, further k-points of its own for the field's response): 59 s on 16 vCPUs (Intel Xeon)."]}}